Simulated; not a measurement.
{"formula": "Ti4CuSi4", "space_group": "C2/m", "property": "plasma frequency and Fermi velocity", "method": {"name": "r²SCAN", "program": "The DFT code and BoltzTraP2 26.3.1", "known_error": "In our tests on 28 metals, its plasma frequencies missed the measured ones by 13% in the median and were mostly too high, most of all in the magnets Fe and FeSn, at 1.7 and 2.6 times the measured."}, "notes": ["BoltzTraP2 interpolated the bands from 404 irreducible k-points. The sums over the Fermi surface are at 300 K, without spin–orbit coupling. The plasma frequency is Drude's, unscreened. All electrons are taken to have one mean free path λ, which isn't calculated. Correlations that make electrons heavier are left out."], "structure": {"cell": {"a": 9.222, "b": 3.618, "c": 8.318, "beta": 110.16}, "sites": [["Ti", "4i", 0.1019, 0, 0.3789], ["Ti", "4i", 0.2448, 0, 0.8409], ["Cu", "2a", 0, 0, 0], ["Si", "4i", 0.3786, 0, 0.388], ["Si", "4i", 0.4606, 0, 0.15]], "relaxed_in": "r²SCAN", "starting_structure": "a guess, made by putting other elements into another crystal's structure, and relaxing or resizing it with learned potentials"}, "values": {"plasma_frequency_eV": 2.89, "rms_fermi_velocity_1e5_m_per_s": 3.23, "resistivity_times_mean_free_path_1e-16_ohm_m2": 20.3, "lowest_plasma_frequency_eV": 2.65, "highest_plasma_frequency_eV": 3.09, "resistivity_times_mean_free_path_along_best_axis_1e-16_ohm_m2": 17.8, "resistivity_times_mean_free_path_along_worst_axis_1e-16_ohm_m2": 22.9}, "ground_state": {"method": "r²SCAN", "program": "dft", "energy_above_hull_meV_per_atom": 12, "magnetic_order": "none"}, "notes_on_the_results": {"notes": ["The plasma frequency is 3.09 eV at 11° from [10−1], 2.89 at 18° from [101] and 2.65 along b, with a root mean square of 2.89. On their own k-mesh, these sums have 0.44 states per eV and atom at the Fermi level.", "The resistivity times λ is 17.8 × 10⁻¹⁶ Ω m² at 2° from a, 20.8 at 2° from the normal to the ab plane and 22.9 along b, with a harmonic mean of 20.3."]}, "run_times": {"this_property": ["r²SCAN single point with band energies, 3 runs (9 atoms, 384 k-points): from 10 s (bands at 320 k-points) to 11 s (bands at 404 k-points) on 16 vCPUs (AMD EPYC), summing to 32 s.", "BoltzTraP2, band interpolation and Boltzmann transport, 2 runs (9 atoms): 3 s (4 bands, 184 irreducible k-points) and 4 s (5 bands, 404 irreducible k-points) on 4 vCPUs (Intel Xeon).", "Together these used 9.0 vCPU-minutes."]}}